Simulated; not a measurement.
{"formula": "SrCa11", "space_group": "P4/mmm", "property": "Bader charges", "method": {"name": "r²SCAN, with Bader's analysis of the density", "program": "our DFT code", "known_error": "In our tests on over 100 crystals, our DFT code's and VASP's mean charges of an element differed by 0.01 e in the median, and by about 0.3 e at most, in perchlorates, where our DFT code's match a calculation with all the electrons."}, "notes": ["Sites are numbered by element in the order of the structure's list, and are given only where an element's atoms differ by 0.05 e or more.", "A Bader charge is not an oxidation state: in a salt it's usually smaller, and in an alloy it also counts how the atoms share the space.", "Our own script averages the atoms' charges, and gives any maximum of the density on a bond between two like atoms of a non-metal or metalloid to those atoms.", "Electrons between the atoms, as in an electride, count as an atom's unless the density has a maximum there."], "caution": "The crystal's structure or ground state is in some doubt; see the notes after the results.", "values": {"mean_charges_e": {"Sr": 0.88, "Ca": -0.08}, "charges_of_unlike_sites_e": {"Ca1": -0.29, "Ca2": -0.09, "Ca3": 0.17, "Ca4": -0.09, "Ca5": -0.14}, "mean_basin_volumes_Å3": {"Sr": 32.1, "Ca": 45.3}}, "structure": {"cell": {"a": 5.615, "c": 16.821}, "sites": [["Sr", "1a", 0, 0, 0], ["Ca", "1c", 0.5, 0.5, 0], ["Ca", "2e", 0, 0.5, 0.5], ["Ca", "2g", 0, 0, 0.3362], ["Ca", "2h", 0.5, 0.5, 0.3368], ["Ca", "4i", 0, 0.5, 0.1727]], "relaxed_in": "r²SCAN", "starting_structure": "a guess, made by putting other elements into another crystal's structure, and relaxing or resizing it with learned potentials"}, "ground_state": {"method": "r²SCAN", "program": "our DFT code", "energy_above_hull_meV_per_atom": 7, "magnetic_order": "none"}, "notes_on_the_results": {"notes": ["The remaining notes are on the crystal's structure and ground state.", "Learned potentials relaxed some other structures of this formula and put them higher, and DFT didn't calculate them, so one may still be lower."]}, "run_times": {"this_property": ["Our DFT code, r²SCAN single point with Bader charges (12 atoms, 243 k-points): 50 s on 4 vCPUs (AMD EPYC)."]}}